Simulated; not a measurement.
{"material": "amorphous Si₇₆Al₁₇Mg₇ oxide", "family": "silicate, aluminate and oxynitride glasses", "design": {"Al": 17, "Mg": 7, "Sr": 0, "La": 0, "Y": 0, "Sc": 0, "Ta": 0, "Ti": 0, "nitrogen": 0}, "nominal_atomic_percent": {"Si": 26.71, "Al": 5.97, "Mg": 2.46, "O": 64.85}, "method": "One small cell of this glass, which a learned potential quenched from the melt. r²SCAN in the DFT code relaxed the atoms without spin, in a cell whose volume the potential had set, and HSE06 was run on the result. A gap lies between a cell's highest filled and lowest empty levels at Γ, so tail and defect states count. The formation energy is from the elements' crystals and O₂ and N₂ molecules, with no correction. The quench is many orders of magnitude faster than any real melt's, and the glass has no hydrogen or pores, so a deposited film may be denser or lighter. This composition may crystallise or unmix when it is really melted.", "check_against_measurements": "None of these values has been checked against measurements.", "atoms_in_the_cell": {"Al": 4, "Mg": 2, "O": 50, "Si": 21}, "shows_crystalline_order": false, "formation_energy_ev_per_atom": -2.904, "r2scan_gap_ev": 4.442, "hse06_gap_ev": 5.531, "relaxation": {"converged": true, "steps": 7, "energy_change_ev": -0.101, "largest_force_left_ev_per_angstrom": 0.014}, "structure_from_the_learned_potential": {"cubic_cell_side_angstrom": 10.412, "positions_angstrom": {"Al": [[0.142, 4.877, 1.16], [5.411, 3.506, 10.31], [7.47, 9.641, 5.74], [0.336, 1.662, 7.752]], "Mg": [[4.261, 0.095, 4.567], [4.277, 5.093, 8.292]], "O": [[4.683, 2.538, 1.096], [2.938, 4.515, 7.163], [4.933, 3.231, 8.597], [0.147, 1.808, 3.833], [8.94, 10.149, 4.558], [6.152, 2.792, 6.291], [6.527, 8.19, 5.842], [9.361, 6.175, 1.349], [3.408, 6.879, 9.355], [4.851, 4.338, 3.051], [7.811, 10.173, 10.076], [8.082, 4.567, 5.745], [0.464, 4.186, 2.737], [8.619, 2.017, 5.782], [9.31, 9.937, 1.897], [7.213, 2.642, 3.842], [3.439, 9.214, 8.049], [0.446, 8.158, 5.656], [4.966, 7.045, 3.125], [7.174, 5.87, 2.832], [4.417, 5.032, 0.054], [7.465, 8.186, 1.407], [2.587, 7.609, 4.168], [1.814, 3.365, 5.029], [7.149, 3.274, 10.26], [4.345, 6.993, 7.031], [9.008, 1.755, 8.771], [8.088, 10.043, 7.321], [2.61, 9.884, 5.693], [6.354, 1.15, 8.409], [6.71, 6.053, 7.439], [0.83, 5.513, 5.919], [6.353, 0.218, 4.764], [9.814, 3.661, 0.121], [3.889, 9.449, 3.025], [8.48, 4.335, 8.324], [4.189, 1.113, 6.882], [6.928, 0.431, 2.144], [0.838, 9.482, 3.58], [9.014, 7.785, 3.427], [1.699, 5.335, 0.431], [1.587, 7.326, 7.684], [3.133, 7.22, 1.483], [2.607, 2.676, 2.759], [4.866, 1.7, 3.496], [0.563, 3.31, 7.372], [0.215, 0.669, 6.319], [1.83, 0.843, 8.2], [9.301, 6.6, 7.166], [5.692, 5.717, 5.121]], "Si": [[5.824, 6.833, 6.286], [3.12, 6.049, 0.351], [7.487, 3.095, 5.408], [9.676, 9.254, 3.317], [3.14, 7.641, 7.978], [8.598, 3.333, 9.581], [9.781, 1.15, 5.08], [4.192, 2.906, 2.562], [8.199, 5.393, 7.167], [1.67, 8.786, 4.797], [0.413, 6.87, 6.637], [7.821, 0.506, 8.63], [6.454, 1.233, 3.474], [1.591, 4.152, 6.444], [2.904, 0.125, 7.271], [1.222, 3.064, 3.56], [3.632, 7.894, 2.891], [5.689, 5.677, 3.496], [7.814, 9.782, 1.234], [8.255, 6.939, 2.2], [5.373, 2.091, 7.53]]}}, "structure_relaxed_by_dft": {"cubic_cell_side_angstrom": 10.412, "positions_angstrom": {"Al": [[0.142, 4.881, 1.169], [5.431, 3.499, 10.333], [7.442, 9.653, 5.766], [0.358, 1.674, 7.744]], "Mg": [[4.213, 0.128, 4.532], [4.182, 5.045, 8.354]], "O": [[4.723, 2.536, 1.131], [2.97, 4.47, 7.105], [4.929, 3.219, 8.62], [0.115, 1.817, 3.827], [8.917, 10.155, 4.578], [6.15, 2.801, 6.308], [6.512, 8.193, 5.838], [9.345, 6.183, 1.34], [3.394, 6.83, 9.34], [4.81, 4.389, 3.034], [7.803, 10.213, 10.103], [8.104, 4.548, 5.736], [0.447, 4.198, 2.755], [8.619, 2.012, 5.82], [9.29, 9.951, 1.908], [7.216, 2.639, 3.857], [3.445, 9.197, 8.038], [0.442, 8.131, 5.635], [4.98, 7.114, 3.165], [7.149, 5.879, 2.81], [4.424, 5.021, 0.073], [7.447, 8.203, 1.41], [2.579, 7.635, 4.142], [1.82, 3.294, 5.025], [7.167, 3.25, 10.272], [4.368, 6.965, 7.035], [9.026, 1.748, 8.774], [8.097, 10.012, 7.352], [2.604, 9.887, 5.685], [6.367, 1.15, 8.393], [6.756, 6.06, 7.427], [0.861, 5.48, 5.858], [6.318, 0.23, 4.784], [9.839, 3.662, 0.103], [3.873, 9.497, 2.986], [8.475, 4.318, 8.318], [4.187, 1.107, 6.895], [6.896, 0.435, 2.166], [0.817, 9.507, 3.59], [8.998, 7.799, 3.418], [1.718, 5.331, 0.471], [1.628, 7.28, 7.622], [3.163, 7.241, 1.48], [2.591, 2.695, 2.722], [4.853, 1.739, 3.529], [0.579, 3.317, 7.364], [0.236, 0.678, 6.311], [1.847, 0.851, 8.2], [9.346, 6.561, 7.15], [5.711, 5.712, 5.113]], "Si": [[5.842, 6.817, 6.292], [3.131, 6.051, 0.375], [7.487, 3.085, 5.421], [9.654, 9.269, 3.322], [3.163, 7.616, 7.969], [8.614, 3.327, 9.586], [9.782, 1.156, 5.09], [4.179, 2.928, 2.567], [8.226, 5.373, 7.157], [1.654, 8.787, 4.786], [0.446, 6.821, 6.592], [7.829, 0.514, 8.641], [6.432, 1.246, 3.49], [1.61, 4.125, 6.411], [2.904, 0.113, 7.279], [1.211, 3.064, 3.547], [3.636, 7.94, 2.877], [5.667, 5.716, 3.486], [7.796, 9.794, 1.255], [8.239, 6.944, 2.19], [5.369, 2.092, 7.544]]}}, "run_times": ["a learned potential's quench at 7 K/ps in LAMMPS, 4 melts to a run, 4 runs (401 atoms): 4,045 to 4,812 s each on 4 vCPUs (AMD EPYC).", "a learned potential's quench of 6 small cells in LAMMPS (77 atoms): 207 s on 4 vCPUs (AMD EPYC).", "r²SCAN relaxation, 6 runs (77 to 82 atoms): 17 to 160 s each on 16 vCPUs (AMD EPYC, Intel Xeon).", "r²SCAN single point, 6 runs (77 to 82 atoms): 8 to 16 s each on 16 vCPUs (Intel Xeon).", "HSE06 single point, 6 runs (77 to 82 atoms): 17 to 57 s each on 16 vCPUs (AMD EPYC, Intel Xeon)."]}